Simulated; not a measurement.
{"property": "segregation of a dopant, solute or vacancy to a planar fault", "host": "Ir", "host_structure": "fcc", "fault": "top of the slip by 1/6[1 1 -2] on (1 1 1)", "guest": "Be on a site of Ir", "series": ["Guests on sites of Ir at the top of the slip by 1/6[1 1 -2] on (1 1 1) in fcc Ir"], "definition": "A segregation energy is that of the cell with the guest at a site, less that with it at the reference, 10.0 Å from the fault's middle. A negative one means that the fault binds the guest. The crystal has slipped by 0.58 of the vector, where its energy is highest, so a negative one lowers the barrier to slip.", "method": "r²SCAN, with plane waves and PAW, in a fixed periodic cell of 120 sites, in which the faults lie 22 Å apart and the guest 9.4 Å from its images. The learned potential PET-MAD, which knows no charge, relaxed 15 starts, with the guest or its neighbours pushed off each site. r²SCAN relaxed every atom, from each ideal site, keeping each start's symmetry, with each atomic plane's centre held sideways. The plane waves faded out smoothly about a cutoff of 570 eV, with Gaussian smearing of 0.2 eV, and energies are taken to zero width. It was relaxed on 4×4×1 k-points, and its energy is on 7×7×2. The DFT code's search for lower electronic states ran on each final structure, on the coarser mesh, and included magnetic ones. PBEsol and RPBE repeated the main sites as single points on r²SCAN's structures, at 330 and 330 eV. The structures were scaled by 0.996 for PBEsol and 1.011 for RPBE, which brings the pure host to that functional's own volume. There is no spin–orbit coupling, and no vibration or temperature. Neighbours are listed out to 3.32 Å, or to 1.22 times the nearest one's distance if that is more.", "known_errors": "These segregation energies haven't been checked against measurements. Wider or longer cells, or denser k-meshes, moved the energies of ten substitutional solutes in nonmagnetic elemental metals by 0.005 eV (5%) on average, and at most by 0.02. Larger cells weren't tried in compounds. A search with three times the starts and no symmetry changed one of 13 cases drawn at random, none of them an interstitial, by over 0.01 eV. That was Ni in TiN, by 0.06, which can leave its site in several directions. A metal's expansion is an estimate, corrected by the finer mesh's stress and a guessed stiffness, and can differ by 0.05 Å from its relaxed structure's.", "segregation_energy_on_the_site_nearest_the_fault's_middle_eV": {"r2SCAN": -0.087, "PBEsol": -0.109, "RPBE": -0.09}, "agreement": "The methods agree on the sign. They span 0.022, or 23% of their mean size.", "lowest_site_near_the_fault": {"height_ang": -3.37, "segregation_energy_eV": {"r2SCAN": -0.092, "PBEsol": -0.074, "RPBE": -0.077}}, "sites": [{"height_ang": -1.16, "segregation_energy_eV": {"r2SCAN": -0.087, "PBEsol": -0.109, "RPBE": -0.09}, "r2SCAN": {"without_the_guest": {"neighbours_ang": "2 Ir at 2.695, 3 Ir at 2.707, 6 Ir at 2.719, 1 Ir at 3.220", "bader_charge_e": -0.02}, "neighbours_ang": "2 Ir at 2.600, 2 Ir at 2.615, 2 Ir at 2.656, 1 Ir at 2.708, 3 Ir at 2.728, 1 Ir at 2.732, 1 Ir at 3.278", "move_off_the_site_ang": 0.08, "bader_charge_e": 1.61, "segregation_on_the_coarser_mesh_eV": -0.059}}, {"height_ang": -3.37, "segregation_energy_eV": {"r2SCAN": -0.092, "PBEsol": -0.074, "RPBE": -0.077}, "r2SCAN": {"without_the_guest": {"neighbours_ang": "3 Ir at 2.707, 9 Ir at 2.718", "bader_charge_e": 0.02}, "neighbours_ang": "2 Ir at 2.617, 2 Ir at 2.648, 1 Ir at 2.651, 1 Ir at 2.676, 1 Ir at 2.683, 2 Ir at 2.707, 1 Ir at 2.713, 2 Ir at 2.732", "move_off_the_site_ang": 0.06, "bader_charge_e": 1.64, "segregation_on_the_coarser_mesh_eV": -0.089}}, {"height_ang": -5.58, "segregation_energy_eV": {"r2SCAN": 0.046}, "r2SCAN": {"without_the_guest": {"neighbours_ang": "12 Ir at 2.718", "bader_charge_e": 0.0}, "neighbours_ang": "2 Ir at 2.668, 4 Ir at 2.681, 1 Ir at 2.684, 2 Ir at 2.689, 3 Ir at 2.694", "move_off_the_site_ang": 0.01, "bader_charge_e": 1.63, "segregation_on_the_coarser_mesh_eV": 0.053}}, {"height_ang": -7.8, "segregation_energy_eV": {"r2SCAN": 0.017}, "r2SCAN": {"without_the_guest": {"neighbours_ang": "12 Ir at 2.719", "bader_charge_e": 0.0}, "neighbours_ang": "6 Ir at 2.680, 4 Ir at 2.688, 2 Ir at 2.693", "move_off_the_site_ang": 0.0, "bader_charge_e": 1.63, "segregation_on_the_coarser_mesh_eV": 0.021}}, {"height_ang": -10.02, "role": "the reference", "stands_at_eV": 0.0, "r2SCAN": {"without_the_guest": {"neighbours_ang": "12 Ir at 2.719", "bader_charge_e": 0.0}, "neighbours_ang": "6 Ir at 2.680, 6 Ir at 2.689", "move_off_the_site_ang": 0.0, "bader_charge_e": 1.63}}], "change_in_the_fault's_energy_for_each_percent_of_those_sites_mJ_per_m2": {"about": "It's an estimate for dilute guests spread at random, with no segregation. One part sums the energies on the 6 atomic planes of Ir nearest the fault, and is uncertain by about 2.6, from the reference alone. The other is from the fault's own stress, as each per cent changes the lattice by −0.087%, taken as alike along all axes.", "r2SCAN": -6.6, "its_parts": {"from_the_sites": -6.7, "from_the_lattice": 0.1}}, "relaxation_volume_at_the_reference_from_the_cell's_pressure_r2SCAN_ang3": -3.7, "clean_fault_r2SCAN": {"energy_mJ_per_m2": 730, "expansion_along_the_normal_ang": 0.07, "volume_for_each_site_ang3": 14.26}, "perfect_crystal_r2SCAN": {"space_group": "Fm-3m (225)", "unstrained_cell_to_which_the_indices_refer": {"a_ang": 3.845, "b_ang": 3.845, "c_ang": 3.845, "alpha": 90.0, "beta": 90.0, "gamma": 90.0}, "bulk_modulus_at_fixed_shape_and_sites_GPa": 377}, "structures_r2SCAN": {"about": "The atoms are those nearest the guest, in Å from it, with z along the fault's normal.", "cell_ang": [[8.157, -4.709, 0.0], [0.0, 9.419, 0.0], [-0.571, 1.24, 22.269]], "at_a_height_of_-1.16_ang": ["Be 0.000 0.000 0.000", "Ir 1.263 2.271 0.059", "Ir 2.600 -0.045 0.059", "Ir -0.064 1.510 -2.134", "Ir 1.277 -0.811 -2.133", "Ir -0.617 1.194 2.290", "Ir 0.726 -1.135 2.292", "Ir -1.409 -0.814 -2.165", "Ir -1.389 -2.346 0.038", "Ir -2.728 -0.033 0.035", "Ir -1.446 2.314 0.016", "Ir 1.284 -2.412 0.016", "Ir -1.988 -1.149 2.340", "Ir 2.083 1.200 2.363", "Ir 2.644 1.525 -2.142", "Ir -2.772 1.529 -2.160", "Ir -0.061 -3.168 -2.159", "Ir -3.355 1.205 2.351", "Ir -0.634 -3.510 2.351", "Ir 0.724 3.560 2.354", "Ir 3.445 -1.155 2.356", "Ir -0.631 -0.365 4.529", "Ir 1.298 0.747 -4.374", "Ir 4.011 -0.823 -2.153", "Ir 4.014 2.315 0.046", "Ir -1.420 0.748 -4.378", "Ir -0.061 -1.606 -4.379", "Ir -0.071 4.668 0.036", "Ir -1.416 3.890 -2.164", "Ir 4.008 -2.399 0.037"], "at_the_reference": ["Be 0.000 0.000 0.000", "Ir 1.338 2.319 -0.001", "Ir -1.340 -2.319 0.000", "Ir 2.679 0.000 -0.001", "Ir 1.340 -2.321 0.001", "Ir -2.681 0.000 0.000", "Ir -1.341 2.322 0.000", "Ir 1.342 -0.774 -2.197", "Ir -0.001 -1.552 2.195", "Ir -1.343 0.775 2.197", "Ir 0.000 1.551 -2.196", "Ir 1.344 0.777 2.197", "Ir -1.344 -0.776 -2.197", "Ir 2.710 1.565 -2.208", "Ir -0.001 -3.130 -2.207", "Ir 2.710 -1.565 2.208", "Ir -2.712 -1.565 2.208", "Ir -2.711 1.565 -2.208", "Ir -0.001 3.131 2.207", "Ir 1.357 0.783 -4.434", "Ir -0.001 -1.566 -4.434", "Ir -0.001 1.567 4.436", "Ir -1.358 -0.783 4.435", "Ir -1.358 0.784 -4.434", "Ir 2.722 3.136 2.213", "Ir 4.076 -0.790 -2.213", "Ir 1.357 -0.784 4.436", "Ir -4.077 0.791 2.212", "Ir -2.723 -3.135 -2.214", "Ir -1.356 3.926 -2.213"]}, "run_times": ["r²SCAN relaxation of the perfect crystal, in the DFT code (1 atoms): 14 s on 8 vCPUs (AMD EPYC).", "r²SCAN single points of the perfect crystal, in the DFT code (10 atoms): 239 s on 8 vCPUs (AMD EPYC).", "r²SCAN relaxations and single points along a slip, in the DFT code, 2 runs (10 atoms): 245 to 1,993 s each on 16 vCPUs (AMD EPYC).", "a search of a guest's sites and forms on the learned potential PET-MAD (120 atoms): 86 s on 16 vCPUs (AMD EPYC).", "r²SCAN runs of the wide cell without a guest, in the DFT code, 2 runs (120 atoms): 406 to 1,418 s each on 16 vCPUs (AMD EPYC, Intel Xeon).", "r²SCAN relaxation and single point of a guest at one site, in the DFT code, 5 runs (120 atoms): 1,179 to 1,478 s each on 32 vCPUs (AMD EPYC).", "PBEsol search for the perfect crystal's volume, in the DFT code (1 atoms): 5 s on 8 vCPUs (AMD EPYC).", "PBEsol single points on r²SCAN's structures, in the DFT code, 3 runs (120 atoms): 622 to 852 s each on 16 vCPUs (AMD EPYC, Intel Xeon).", "RPBE search for the perfect crystal's volume, in the DFT code (1 atoms): 4 s on 8 vCPUs (AMD EPYC).", "RPBE single points on r²SCAN's structures, in the DFT code, 3 runs (120 atoms): 565 to 929 s each on 16 vCPUs (AMD EPYC, Intel Xeon)."]}